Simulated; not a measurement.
{"material": "R-3m Pt₂Te₃(0001) on P-1 In₄Sn₃O₁₂(001)", "family": "metals on semiconductors and insulators", "design": {"substrate": "In4Sn3O12", "film": "Pt2Te3", "fit": 1}, "method": "One abrupt interface between two stoichiometric slabs in vacuum, at 0 K, with the film strained to the substrate. Indices are on the axes of each space group's standard setting. Each crystal was relaxed beforehand in r²SCAN+rVV10 in VASP. The learned potential PET-MAD ranked its faces and endings, and with D3 chose the arrangement, and but for magnetic metals and some other magnets set the film's thinning and inner displacements and each slab's far face, which DFT holds as they are. r²SCAN+rVV10 in our DFT code (PAW, 480 eV, dipole correction) relaxed up to 6 Å on each side of the interface, and the same atoms of each slab alone, for up to three pairs of endings. The values are those of the pair with the highest work of separation less the cost of its two cuts, which is the potential's less what the bare slabs gain in DFT. Band edges are those of the unstrained bulk crystals in HSE06, plus any spin–orbit shift from r²SCAN in VASP, lined up by the atoms' potentials in each slab's middle, and followed to the interface along any field there.", "check_against_measurements": {"summary": "The barriers were compared with published measurements on 249 pairs, whatever face was measured and with a pair's two barriers related by its measured gap, and were 0.45 eV off for electrons and 0.53 for holes (root mean square), with the largest misses on wide gaps. Their differences between two substrates under one metal beat predicting none, though for electrons only narrowly without the gaps of over 5 eV, but those between two metals on one substrate didn't: they were 0.44 eV off against 0.38, though 70% of those measured at 0.2 eV or more had the right sign. The works were compared with those of 62 pairs, mostly from liquid drops on ceramics or glass and then raised by 28% (the median by which the solid metals' calculated surface energies exceed their liquids' measured surface tensions), and were 0.76 J/m² too high on average, most of all on nitrides, SiC and diamond, and their differences were worse than predicting none (1.04 against 0.54 J/m²). The dipole is unchecked. Where two metals' barriers were calculated to differ by 0.65 eV or more, the measured difference was typically a third of that, so a ranking of metals is the calculation's, and may not hold in real contacts. The 25 electron barriers that were calculated at 0.6 eV or less, with 1.5 eV or more for holes, were 0.5 eV too low on average. About a fifth of the library was added after this comparison: most of its magnets, ordered alloys and semimetals, every crystal of over 24 atoms, and those with Pr, Nd or a noble gas. Eleven electron barriers with those metals, seven of them Cr's, were then 0.77 eV off, or 0.43 without Cr on BN, which was 2.2 eV too low. Three more were stopped unfinished.", "properties": {"electron barrier": {"bar": "missed, with an error in a change of substrate of 0.63 eV, against a bar of 0.40 and 1.31 for predicting no change", "least_change_taken_as_resolved": "0.65 eV"}, "hole barrier": {"bar": "missed, with an error in a change of substrate of 0.80 eV, against a bar of 0.40 and 1.71 for predicting no change", "least_change_taken_as_resolved": "0.8 eV"}}, "failed": {"a barrier's change between two metals on one substrate": "an error of 0.44 eV, against a bar of 0.40 and 0.38 for predicting no change", "work of separation": "an error in a change of 1.04 J/m², against a bar of 0.45 and 0.54 for predicting no change"}}, "known_limit": "Against measurements of liquid metals on crystals with a gap, this method's works of separation did worse than predicting no change. They are those of ideal, clean faces, and can be many times the measured ones, above all on diamond, SiC and nitrides.", "warnings": ["Only those faces of In₄Sn₃O₁₂ that have small cells were tried, so it may have one of lower energy.", "In₄Sn₃O₁₂ is an ordered cell, which stands for a crystal whose mixed atoms are usually disordered.", "Nothing tests how far the two crystals would react in time, or whether this interface could be grown. Other faces, endings or oxygen contents can give very different values."], "caution": "Some of these results are doubtful; see the notes after them.", "substrate": {"formula": "In4Sn3O12", "space_group": "P-1", "lattice_lengths_A": [6.178, 6.266, 12.492], "face": "(001)", "cells_in_the_ending": 1, "outer_planes_before_relaxing": "SnO₂, InO at 0.6 Å, O at 1.4 Å, InO at 1.9 Å", "on_the_relaxed_bare_face": "each element's outermost atom lies at a depth of 0.0 Å for O, 0.5 Å for Sn and 1.0 Å for In", "hse06_gap_eV": 2.78, "r2scan_rvv10_gap_without_spin_orbit_coupling_eV": 1.78, "spin_orbit_coupling_included": true, "bare_ionisation_energy_eV": 8.17, "bare_electron_affinity_eV": 5.39}, "film": {"formula": "Pt2Te3", "space_group": "R-3m", "lattice_lengths_A": [4.014, 4.014, 51.778], "face": "(0001)", "cells_in_the_ending": 1, "outer_planes_before_relaxing": "Te, Pt at 1.4 Å, Te at 2.7 Å", "on_the_relaxed_bare_face": "each element's outermost atom lies at a depth of 0.0 Å for Te and 1.4 Å for Pt", "note": "The lattice lengths are the unstrained crystal's, and the bare levels the strained film's.", "bare_work_function_eV": 4.71}, "fit": "8 cells of Pt₂Te₃(0001) on 3 of In₄Sn₃O₁₂(001), with [1-210] along [110], in 114.6 Å² and 308 atoms; the film is strained by +2.5% and +0.1% in the plane and −1.6% along its normal", "values": {"electron_barrier_eV": -0.09, "hole_barrier_eV": 2.87, "work_of_separation_J_per_m2": 0.46, "shortest_distance_across_A": 2.79, "interface_dipole_eV": -0.6}, "standard_errors": {"electron_barrier_eV": 0.2, "hole_barrier_eV": 0.2, "interface_dipole_eV": 0.2}, "definitions": {"electron_barrier_eV": "The substrate's conduction edge less the Fermi level.", "hole_barrier_eV": "The Fermi level less the substrate's valence edge.", "work_of_separation_J_per_m2": "The energy to part the interface into two relaxed slabs, with the film still strained.", "shortest_distance_across_A": "The shortest distance between an atom of the substrate and one of the film.", "interface_dipole_eV": "How far joining raises the film's levels against the substrate's, from where a common vacuum level puts them.", "standard_errors": "Rough allowances for tied endings, a field in a slab, charge in r²SCAN's bands or a semimetal's gap on the k-mesh. They aren't statistical, and leave out the method's own error."}, "search": ["the learned potential PET-MAD, with D3's dispersion, relaxed 48 placings of 3 pairs of endings, and has a work of separation of 0.48 J/m² for this one", "In₄Sn₃O₁₂ ends, before relaxing and in one cell of its face, in SnO₂, InO at 0.6 Å, O at 1.4 Å, InO at 1.9 Å", "Pt₂Te₃ ends, before relaxing and in one cell of its face, in Te, Pt at 1.4 Å, Te at 2.7 Å"], "other_endings": ["in the same DFT with In₄Sn₃O₁₂ ending in InO, O at 0.5 Å, SnO at 1.3 Å, InO₂ at 1.9 Å (the cut goes through a plane of InO₂, and leaves it partly filled, with InO), which ranks 0.07 J/m² behind: electron barrier −0.18 eV, hole barrier 2.96 eV, dipole −0.84 eV and work of separation 0.51 J/m², with a bare ionisation energy of 8.51 eV for In₄Sn₃O₁₂ and Te–O nearest across (its joined cell's furthest atom, of O, moved 0.71 Å; less sure, for charge in r²SCAN's own bands and a negative barrier)", "in the same DFT with In₄Sn₃O₁₂ ending in InO₂, SnO at 0.7 Å, O at 1.5 Å, InO at 1.9 Å, which ranks 0.09 J/m² behind: electron barrier −0.25 eV, hole barrier 3.03 eV, dipole −0.53 eV and work of separation 0.50 J/m², with a bare ionisation energy of 8.27 eV for In₄Sn₃O₁₂ and Te–O nearest across (its joined cell's furthest atom, of Sn, moved 0.55 Å; less sure, for charge in r²SCAN's own bands and a negative barrier)"], "bonding": "shortest distance across 2.79 Å (Te–O, the film's atom first); contacts within 1.17 times their covalent radii and 0.7 Å of both atoms' shortest: Te–Sn 1.7 per nm² at 3.14–3.17 Å", "structure": {"cell_A": [[5.167, 6.184, 0.0], [-13.366, 6.184, 0.0], [0.0, 0.0, 53.76]], "symbols": "O O Sn O In O In O O Sn O O In O O Sn In O O O O In Sn O O In O O Sn O O In O In O Sn O O O O Sn O In O In O O Sn O O In O O Sn In O O O O In Sn O O In O O Sn O O In O In O Sn O O O O Sn O In O In O O Sn O O In O O Sn In O O O O In Sn O O In O O Sn O O In O In O Sn O O O O Sn O In O In O O Sn O O In O O Sn In O O O O In Sn O O In O O Sn O O In O In O Sn O O O O Sn O In O In O O Sn O O In O O Sn In O O O O In Sn O O In O O Sn O O In O In O Sn O O O O Sn O In O In O O Sn O O In O O Sn In O O O O In Sn O O In O O Sn O O In O In O Sn O O Te Pt Te Te Pt Pt Te Te Pt Te Te Pt Te Te Pt Pt Te Te Pt Te Te Pt Te Te Pt Pt Te Te Pt Te Te Pt Te Te Pt Pt Te Te Pt Te Te Pt Te Te Pt Pt Te Te Pt Te Te Pt Te Te Pt Pt Te Te Pt Te Te Pt Te Te Pt Pt Te Te Pt Te Te Pt Te Te Pt Pt Te Te Pt Te", "substrate_atoms": 228, "positions_from_the_learned_potential_A": [[-4.3, 7.82, 6.87], [-6.97, 6.44, 6.74], [-2.45, 7.24, 7.27], [-2.19, 9.36, 7.47], [-4.25, 9.74, 7.78], [-9.76, 5.56, 8.08], [-5.6, 6.72, 8.31], [-5.78, 8.86, 8.87], [-1.89, 7.4, 9.24], [-7.64, 9.4, 9.4], [-7.39, 11.39, 9.64], [-3.47, 9.8, 9.96], [-8.94, 5.78, 10.22], [-4.55, 7.0, 10.41], [-6.86, 9.2, 11.29], [-4.8, 8.83, 11.28], [-11.96, 5.58, 11.72], [-10.05, 4.69, 11.93], [-1.66, 6.21, 11.94], [-5.54, 7.51, 12.83], [-3.33, 9.03, 12.83], [-1.44, 8.13, 13.01], [-8.59, 4.86, 13.49], [-7.51, 10.79, 13.55], [-2.72, 6.71, 14.3], [-4.57, 7.95, 14.62], [-4.76, 10.16, 14.81], [-6.92, 8.52, 15.05], [-6.7, 10.53, 15.43], [-5.32, 6.32, 15.87], [-7.59, 4.83, 15.94], [-1.69, 6.97, 16.21], [-3.55, 8.16, 16.52], [-3.77, 10.1, 17.29], [-5.95, 10.27, 17.35], [-4.7, 6.85, 17.8], [-6.71, 7.51, 17.9], [-9.05, 6.0, 17.95], [-7.41, 3.95, 18.9], [-4.58, 8.62, 18.94], [-6.59, 9.29, 19.05], [-11.52, 5.86, 19.49], [-7.52, 6.03, 19.55], [-1.57, 7.97, 20.33], [-3.43, 9.17, 20.64], [-8.87, 5.13, 20.9], [-5.98, 9.81, 20.97], [-10.77, 5.61, 21.41], [-4.37, 7.62, 21.79], [-12.71, 5.98, 22.04], [-6.73, 8.18, 22.23], [-2.39, 9.42, 22.54], [-9.96, 5.34, 23.3], [-7.87, 5.09, 23.35], [-3.68, 8.0, 23.83], [-1.79, 7.1, 24.01], [-5.76, 8.62, 24.01], [-3.46, 9.94, 24.9], [-7.42, 11.42, 24.93], [-5.5, 10.56, 25.11], [-6.51, 7.3, 25.53], [-4.44, 6.95, 25.59], [-6.72, 9.11, 26.46], [-7.51, 4.17, 26.62], [-1.62, 6.35, 26.91], [-10.04, 4.74, 27.22], [-3.64, 6.73, 27.46], [-3.24, 8.74, 27.62], [-5.46, 7.26, 28.12], [-5.67, 9.39, 28.49], [-7.7, 10.54, 28.71], [-7.05, 6.4, 29.09], [-2.87, 6.79, 29.39], [-2.63, 8.9, 29.56], [-4.34, 9.59, 30.16], [-7.01, 8.36, 30.0], [-10.48, 7.82, 6.87], [-13.15, 6.44, 6.74], [-8.62, 7.24, 7.27], [-8.36, 9.36, 7.47], [2.94, 3.55, 7.78], [2.59, 5.56, 8.08], [-11.78, 6.72, 8.31], [1.41, 2.68, 8.87], [-8.06, 7.4, 9.24], [-0.46, 3.22, 9.4], [-0.2, 5.2, 9.64], [-9.65, 9.8, 9.96], [3.41, 5.78, 10.22], [-10.73, 7.0, 10.41], [0.32, 3.02, 11.29], [-10.97, 8.83, 11.28], [0.4, 5.58, 11.72], [2.31, 4.69, 11.93], [-7.84, 6.21, 11.94], [-11.72, 7.51, 12.83], [-9.51, 9.03, 12.83], [-7.62, 8.13, 13.01], [3.76, 4.86, 13.49], [-0.33, 4.61, 13.55], [-8.9, 6.71, 14.3], [-10.74, 7.95, 14.62], [2.43, 3.97, 14.81], [0.27, 2.34, 15.05], [0.49, 4.35, 15.43], [-11.49, 6.32, 15.87], [-8.61, 11.01, 15.94], [-7.87, 6.97, 16.21], [-9.73, 8.16, 16.52], [-9.95, 10.1, 17.29], [1.24, 4.09, 17.35], [-10.88, 6.85, 17.8], [0.48, 1.33, 17.9], [3.3, 6.0, 17.95], [-8.42, 10.14, 18.9], [-10.76, 8.62, 18.94], [0.6, 3.1, 19.05], [0.83, 5.86, 19.49], [4.83, 6.03, 19.55], [-7.74, 7.97, 20.33], [-9.6, 9.17, 20.64], [3.49, 5.13, 20.9], [1.21, 3.63, 20.97], [1.58, 5.61, 21.41], [-10.55, 7.62, 21.79], [-0.35, 5.98, 22.04], [0.46, 2.0, 22.23], [-8.57, 9.42, 22.54], [2.4, 5.34, 23.3], [-8.88, 11.27, 23.35], [-9.85, 8.0, 23.83], [-7.96, 7.1, 24.01], [1.43, 2.44, 24.01], [-9.63, 9.93, 24.9], [-0.24, 5.25, 24.93], [1.68, 4.37, 25.1], [0.69, 1.11, 25.55], [-10.6, 6.92, 25.55], [0.44, 2.94, 26.44], [-8.52, 10.36, 26.6], [-7.79, 6.35, 26.92], [2.29, 4.76, 27.18], [-9.81, 6.72, 27.43], [-9.44, 8.74, 27.59], [-11.67, 7.24, 27.97], [1.51, 3.21, 28.43], [-0.52, 4.38, 28.76], [-13.15, 6.36, 29.12], [-9.11, 6.81, 29.39], [-8.86, 8.93, 29.54], [2.84, 3.62, 30.03], [0.29, 2.14, 29.93], [-3.29, 1.64, 6.87], [-0.79, 6.44, 6.74], [-1.44, 1.06, 7.27], [-1.18, 3.17, 7.47], [-3.24, 3.55, 7.78], [-3.58, 5.56, 8.08], [0.57, 6.72, 8.31], [-4.77, 2.68, 8.87], [-0.88, 1.22, 9.24], [-6.63, 3.22, 9.4], [-6.38, 5.2, 9.64], [-2.46, 3.62, 9.96], [-2.76, 5.78, 10.22], [1.63, 7.0, 10.41], [-5.85, 3.02, 11.29], [-3.78, 2.65, 11.28], [-5.78, 5.58, 11.72], [-3.87, 4.69, 11.93], [4.52, 6.21, 11.94], [0.64, 7.51, 12.83], [-2.32, 2.85, 12.83], [-0.43, 1.95, 13.01], [-2.41, 4.86, 13.49], [-6.5, 4.61, 13.55], [3.46, 6.71, 14.3], [-3.55, 1.77, 14.62], [-3.75, 3.97, 14.81], [-0.74, 8.52, 15.05], [-5.68, 4.35, 15.43], [0.86, 6.32, 15.87], [-1.42, 4.83, 15.94], [-0.68, 0.78, 16.21], [-2.54, 1.98, 16.52], [-2.76, 3.92, 17.29], [-4.93, 4.09, 17.35], [1.47, 6.85, 17.8], [-0.53, 7.51, 17.9], [-2.87, 6.0, 17.95], [-1.23, 3.95, 18.9], [-3.57, 2.44, 18.94], [-5.58, 3.1, 19.05], [-5.35, 5.86, 19.49], [-1.34, 6.03, 19.55], [-0.55, 1.79, 20.33], [-2.42, 2.99, 20.64], [-2.69, 5.13, 20.9], [-4.97, 3.63, 20.97], [-4.6, 5.61, 21.41], [1.81, 7.62, 21.79], [-6.53, 5.98, 22.04], [-0.55, 8.18, 22.23], [-1.38, 3.24, 22.54], [-3.78, 5.34, 23.3], [-1.69, 5.09, 23.35], [-2.66, 1.82, 23.83], [-0.78, 0.92, 24.01], [-4.74, 2.44, 24.01], [-2.45, 3.76, 24.9], [-6.42, 5.24, 24.93], [-4.5, 4.37, 25.11], [-0.32, 7.3, 25.53], [1.74, 6.97, 25.58], [-5.71, 2.93, 26.47], [-1.34, 4.18, 26.62], [4.55, 6.34, 26.9], [-3.89, 4.75, 27.21], [2.57, 6.73, 27.45], [-2.24, 2.57, 27.64], [0.73, 7.26, 28.08], [-4.63, 3.21, 28.49], [-6.72, 4.39, 28.78], [-0.83, 6.39, 29.08], [3.32, 6.8, 29.4], [-1.59, 2.72, 29.58], [-3.29, 3.49, 30.14], [-0.76, 8.35, 29.99], [-4.72, 3.97, 47.02], [0.07, 7.84, 45.66], [-2.89, 2.43, 44.31], [-4.65, 3.98, 41.64], [0.14, 7.85, 40.46], [-6.81, 3.21, 39.01], [-4.6, 3.98, 37.84], [0.18, 7.86, 35.21], [-2.79, 2.43, 33.86], [-4.57, 3.97, 32.49], [-6.12, 7.84, 47.02], [-6.5, 5.52, 45.66], [-4.29, 6.29, 44.31], [-6.05, 7.85, 41.64], [-6.43, 5.53, 40.46], [-8.21, 7.07, 39.01], [-6.01, 7.84, 37.84], [-6.37, 5.49, 35.2], [-4.17, 6.27, 33.92], [-5.9, 7.79, 32.51], [-2.14, 7.07, 47.02], [-2.51, 4.75, 45.66], [-0.31, 5.52, 44.31], [-2.07, 7.08, 41.64], [-2.44, 4.76, 40.46], [-4.23, 6.3, 39.01], [-2.02, 7.07, 37.84], [-2.38, 4.72, 35.25], [-0.19, 5.54, 33.89], [-2.0, 7.05, 32.58], [-8.71, 4.75, 47.02], [-3.92, 8.61, 45.66], [-6.88, 3.2, 44.31], [-8.64, 4.76, 41.64], [-3.84, 8.62, 40.46], [-5.63, 10.16, 39.01], [-8.59, 4.75, 37.84], [-3.87, 8.65, 35.19], [-6.77, 3.21, 33.88], [-8.5, 4.8, 32.46], [-10.11, 8.61, 47.02], [-10.49, 6.29, 45.66], [-8.28, 7.06, 44.31], [-10.04, 8.62, 41.64], [-10.41, 6.3, 40.46], [1.16, 1.66, 39.01], [-9.99, 8.62, 37.84], [-10.38, 6.3, 35.14], [-8.13, 7.07, 33.88], [-9.88, 8.59, 32.51], [-7.53, 11.7, 47.02], [-7.9, 9.38, 45.66], [-5.7, 10.16, 44.31], [-7.46, 11.71, 41.64], [-7.83, 9.39, 40.46], [3.75, 4.75, 39.01], [-7.41, 11.71, 37.84], [-7.76, 9.44, 35.15], [-5.57, 10.18, 33.75], [-7.37, 11.73, 32.38], [-0.73, 3.2, 47.02], [-1.11, 0.88, 45.66], [1.1, 1.65, 44.31], [-0.66, 3.21, 41.64], [-1.04, 0.89, 40.46], [-2.82, 2.43, 39.01], [-0.61, 3.21, 37.84], [-0.99, 0.88, 35.16], [1.22, 1.66, 33.78], [-0.6, 3.24, 32.55], [1.85, 6.29, 47.02], [1.48, 3.97, 45.66], [3.68, 4.75, 44.31], [1.92, 6.3, 41.64], [1.55, 3.98, 40.46], [-0.24, 5.53, 39.01], [1.97, 6.3, 37.84], [1.62, 3.97, 35.17], [3.8, 4.77, 33.79], [1.98, 6.31, 32.46]], "relaxed_positions_A": [[-4.3, 7.82, 6.87], [-6.97, 6.44, 6.74], [-2.45, 7.24, 7.27], [-2.19, 9.36, 7.47], [-4.25, 9.74, 7.78], [-9.76, 5.56, 8.08], [-5.6, 6.72, 8.31], [-5.78, 8.86, 8.87], [-1.89, 7.4, 9.24], [-7.64, 9.4, 9.4], [-7.39, 11.39, 9.64], [-3.47, 9.8, 9.96], [-8.94, 5.78, 10.22], [-4.55, 7.0, 10.41], [-6.86, 9.2, 11.29], [-4.8, 8.83, 11.28], [-11.96, 5.58, 11.72], [-10.05, 4.69, 11.93], [-1.66, 6.21, 11.94], [-5.54, 7.51, 12.83], [-3.33, 9.03, 12.83], [-1.44, 8.13, 13.01], [-8.59, 4.86, 13.49], [-7.51, 10.79, 13.55], [-2.72, 6.71, 14.3], [-4.57, 7.95, 14.62], [-4.76, 10.16, 14.81], [-6.92, 8.52, 15.05], [-6.7, 10.53, 15.43], [-5.32, 6.32, 15.87], [-7.59, 4.83, 15.94], [-1.69, 6.97, 16.21], [-3.55, 8.16, 16.52], [-3.77, 10.1, 17.29], [-5.95, 10.27, 17.35], [-4.7, 6.85, 17.8], [-6.71, 7.51, 17.9], [-9.05, 6.0, 17.95], [-7.41, 3.95, 18.9], [-4.58, 8.62, 18.94], [-6.59, 9.29, 19.05], [-11.52, 5.86, 19.49], [-7.52, 6.03, 19.55], [-1.57, 7.97, 20.33], [-3.43, 9.17, 20.64], [-8.87, 5.13, 20.9], [-5.98, 9.81, 20.97], [-10.77, 5.61, 21.41], [-4.37, 7.62, 21.79], [-12.71, 5.98, 22.04], [-6.73, 8.18, 22.23], [-2.39, 9.42, 22.54], [-9.96, 5.34, 23.3], [-7.87, 5.09, 23.35], [-3.68, 8.0, 23.83], [-1.79, 7.1, 24.01], [-5.76, 8.62, 24.01], [-3.46, 9.94, 24.89], [-7.43, 11.42, 24.92], [-5.51, 10.55, 25.11], [-6.5, 7.3, 25.55], [-4.44, 6.94, 25.57], [-6.75, 9.11, 26.43], [-7.53, 4.17, 26.62], [-1.64, 6.35, 26.89], [-10.05, 4.73, 27.2], [-3.65, 6.72, 27.45], [-3.24, 8.73, 27.61], [-5.51, 7.24, 28.02], [-5.72, 9.38, 28.47], [-7.73, 10.53, 28.7], [-7.08, 6.39, 29.1], [-2.91, 6.78, 29.37], [-2.65, 8.89, 29.56], [-4.38, 9.56, 30.13], [-7.04, 8.34, 29.96], [-10.48, 7.82, 6.87], [-13.15, 6.44, 6.74], [-8.62, 7.24, 7.27], [-8.36, 9.36, 7.47], [2.94, 3.55, 7.78], [2.59, 5.56, 8.08], [-11.78, 6.72, 8.31], [1.41, 2.68, 8.87], [-8.06, 7.4, 9.24], [-0.46, 3.22, 9.4], [-0.2, 5.2, 9.64], [-9.65, 9.8, 9.96], [3.41, 5.78, 10.22], [-10.73, 7.0, 10.41], [0.32, 3.02, 11.29], [-10.97, 8.83, 11.28], [0.4, 5.58, 11.72], [2.31, 4.69, 11.93], [-7.84, 6.21, 11.94], [-11.72, 7.51, 12.83], [-9.51, 9.03, 12.83], [-7.62, 8.13, 13.01], [3.76, 4.86, 13.49], [-0.33, 4.61, 13.55], [-8.9, 6.71, 14.3], [-10.74, 7.95, 14.62], [2.43, 3.97, 14.81], [0.27, 2.34, 15.05], [0.49, 4.35, 15.43], [-11.49, 6.32, 15.87], [-8.61, 11.01, 15.94], [-7.87, 6.97, 16.21], [-9.73, 8.16, 16.52], [-9.95, 10.1, 17.29], [1.24, 4.09, 17.35], [-10.88, 6.85, 17.8], [0.48, 1.33, 17.9], [3.3, 6.0, 17.95], [-8.42, 10.14, 18.9], [-10.76, 8.62, 18.94], [0.6, 3.1, 19.05], [0.83, 5.86, 19.49], [4.83, 6.03, 19.55], [-7.74, 7.97, 20.33], [-9.6, 9.17, 20.64], [3.49, 5.13, 20.9], [1.21, 3.63, 20.97], [1.58, 5.61, 21.41], [-10.55, 7.62, 21.79], [-0.35, 5.98, 22.04], [0.46, 2.0, 22.23], [-8.57, 9.42, 22.54], [2.4, 5.34, 23.3], [-8.88, 11.27, 23.35], [-9.85, 8.0, 23.83], [-7.96, 7.1, 24.01], [1.43, 2.44, 24.01], [-9.64, 9.93, 24.88], [-0.24, 5.25, 24.91], [1.67, 4.37, 25.09], [0.7, 1.1, 25.58], [-10.59, 6.9, 25.52], [0.42, 2.95, 26.41], [-8.56, 10.35, 26.61], [-7.82, 6.34, 26.89], [2.27, 4.76, 27.15], [-9.83, 6.71, 27.42], [-9.46, 8.72, 27.59], [-11.73, 7.2, 27.86], [1.48, 3.21, 28.4], [-0.53, 4.39, 28.74], [-13.18, 6.35, 29.11], [-9.16, 6.79, 29.37], [-8.91, 8.92, 29.56], [2.8, 3.64, 29.98], [0.29, 2.12, 29.87], [-3.29, 1.64, 6.87], [-0.79, 6.44, 6.74], [-1.44, 1.06, 7.27], [-1.18, 3.17, 7.47], [-3.24, 3.55, 7.78], [-3.58, 5.56, 8.08], [0.57, 6.72, 8.31], [-4.77, 2.68, 8.87], [-0.88, 1.22, 9.24], [-6.63, 3.22, 9.4], [-6.38, 5.2, 9.64], [-2.46, 3.62, 9.96], [-2.76, 5.78, 10.22], [1.63, 7.0, 10.41], [-5.85, 3.02, 11.29], [-3.78, 2.65, 11.28], [-5.78, 5.58, 11.72], [-3.87, 4.69, 11.93], [4.52, 6.21, 11.94], [0.64, 7.51, 12.83], [-2.32, 2.85, 12.83], [-0.43, 1.95, 13.01], [-2.41, 4.86, 13.49], [-6.5, 4.61, 13.55], [3.46, 6.71, 14.3], [-3.55, 1.77, 14.62], [-3.75, 3.97, 14.81], [-0.74, 8.52, 15.05], [-5.68, 4.35, 15.43], [0.86, 6.32, 15.87], [-1.42, 4.83, 15.94], [-0.68, 0.78, 16.21], [-2.54, 1.98, 16.52], [-2.76, 3.92, 17.29], [-4.93, 4.09, 17.35], [1.47, 6.85, 17.8], [-0.53, 7.51, 17.9], [-2.87, 6.0, 17.95], [-1.23, 3.95, 18.9], [-3.57, 2.44, 18.94], [-5.58, 3.1, 19.05], [-5.35, 5.86, 19.49], [-1.34, 6.03, 19.55], [-0.55, 1.79, 20.33], [-2.42, 2.99, 20.64], [-2.69, 5.13, 20.9], [-4.97, 3.63, 20.97], [-4.6, 5.61, 21.41], [1.81, 7.62, 21.79], [-6.53, 5.98, 22.04], [-0.55, 8.18, 22.23], [-1.38, 3.24, 22.54], [-3.78, 5.34, 23.3], [-1.69, 5.09, 23.35], [-2.66, 1.82, 23.83], [-0.78, 0.92, 24.01], [-4.74, 2.44, 24.01], [-2.45, 3.76, 24.89], [-6.42, 5.24, 24.91], [-4.51, 4.36, 25.11], [-0.32, 7.3, 25.56], [1.74, 6.96, 25.57], [-5.73, 2.94, 26.44], [-1.37, 4.18, 26.62], [4.51, 6.33, 26.88], [-3.89, 4.75, 27.19], [2.54, 6.73, 27.45], [-2.23, 2.56, 27.63], [0.68, 7.25, 28.0], [-4.65, 3.21, 28.48], [-6.74, 4.39, 28.75], [-0.85, 6.39, 29.09], [3.29, 6.8, 29.39], [-1.6, 2.72, 29.58], [-3.3, 3.5, 30.09], [-0.78, 8.35, 29.96], [-4.76, 4.01, 47.04], [0.03, 7.88, 45.68], [-2.93, 2.47, 44.33], [-4.69, 4.02, 41.66], [0.1, 7.89, 40.49], [-6.85, 3.25, 39.03], [-4.64, 4.02, 37.86], [0.2, 7.84, 35.23], [-2.79, 2.42, 33.87], [-4.58, 3.98, 32.53], [-6.17, 7.88, 47.04], [-6.54, 5.56, 45.68], [-4.34, 6.33, 44.33], [-6.1, 7.89, 41.66], [-6.47, 5.57, 40.49], [-8.26, 7.11, 39.03], [-6.05, 7.88, 37.86], [-6.36, 5.5, 35.24], [-4.17, 6.27, 33.94], [-5.89, 7.79, 32.54], [-2.18, 7.1, 47.04], [-2.55, 4.79, 45.68], [-0.35, 5.56, 44.33], [-2.11, 7.12, 41.66], [-2.48, 4.79, 40.49], [-4.27, 6.34, 39.03], [-2.06, 7.11, 37.86], [-2.38, 4.72, 35.26], [-0.18, 5.53, 33.89], [-1.99, 7.05, 32.59], [-8.75, 4.79, 47.04], [-3.96, 8.65, 45.68], [-6.92, 3.24, 44.33], [-8.68, 4.8, 41.66], [-3.89, 8.66, 40.49], [-5.67, 10.2, 39.03], [-8.63, 4.79, 37.86], [-3.83, 8.64, 35.23], [-6.76, 3.21, 33.91], [-8.47, 4.78, 32.51], [-10.15, 8.65, 47.04], [-10.53, 6.33, 45.68], [-8.32, 7.1, 44.33], [-10.08, 8.66, 41.66], [-10.46, 6.34, 40.49], [1.12, 1.7, 39.03], [-10.04, 8.66, 37.86], [-10.36, 6.3, 35.16], [-8.12, 7.07, 33.9], [-9.86, 8.59, 32.53], [-7.57, 11.74, 47.04], [-7.95, 9.42, 45.68], [-5.74, 10.2, 44.33], [-7.5, 11.75, 41.66], [-7.87, 9.43, 40.49], [3.7, 4.79, 39.03], [-7.45, 11.75, 37.86], [-7.75, 9.42, 35.18], [-5.56, 10.17, 33.79], [-7.35, 11.72, 32.4], [-0.77, 3.24, 47.04], [-1.15, 0.92, 45.68], [1.06, 1.69, 44.33], [-0.7, 3.25, 41.66], [-1.08, 0.93, 40.49], [-2.87, 2.47, 39.03], [-0.66, 3.24, 37.86], [-0.97, 0.88, 35.16], [1.22, 1.65, 33.79], [-0.6, 3.24, 32.55], [1.81, 6.33, 47.04], [1.43, 4.01, 45.68], [3.64, 4.79, 44.33], [1.88, 6.34, 41.66], [1.5, 4.02, 40.49], [-0.28, 5.57, 39.03], [1.93, 6.34, 37.86], [1.63, 3.97, 35.17], [3.81, 4.76, 33.8], [1.99, 6.3, 32.46]], "largest_force_eV_per_A": 0.043}, "notes_on_the_results": {"warnings": ["The Fermi level has reached r²SCAN's own conduction band, whose carriers hold it back, so the barriers are less sure. The edges are read just behind the relaxed atoms.", "A negative barrier's size isn't reliable, since the edges were corrected after the charge had settled, and the k-mesh misses the band's extremum. It means that there is little or no barrier, and that the other is about the gap."]}, "run_times": ["structure search with the learned potential PET-MAD and D3 (308 atoms): 1,676 s on 16 vCPUs (AMD EPYC).", "r²SCAN+rVV10 potentials and edges of a bulk crystal in our DFT code (38 atoms): 14 s on 16 vCPUs (AMD EPYC).", "HSE06 band edges of a bulk crystal in our DFT code (38 atoms): 17 s on 60 vCPUs (AMD EPYC).", "r²SCAN+rVV10 relaxation of a slab in our DFT code, 7 runs (80 to 308 atoms): 63 to 1,527 s each on 16 vCPUs (AMD EPYC, Intel Xeon).", "r²SCAN+rVV10 single point of a slab in our DFT code, 3 runs (308 atoms): 608 to 669 s each on 60 vCPUs (Intel Xeon).", "r²SCAN+rVV10 single point of a slab in our DFT code, 4 runs (80 to 228 atoms): 52 to 368 s each on 16 vCPUs (AMD EPYC)."]}